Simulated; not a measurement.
{"material": "Immm V₃B₄(001) on P-3m1 MgBe₂N₂(0001)", "family": "metals on semiconductors and insulators", "design": {"substrate": "MgBe2N2", "film": "V3B4", "fit": 1}, "method": "One abrupt interface between two stoichiometric slabs in vacuum, at 0 K, with the film strained to the substrate. Indices are on the axes of each space group's standard setting. Each crystal was relaxed beforehand in r²SCAN+rVV10 in VASP. The learned potential PET-MAD ranked its faces and endings, and with D3 chose the arrangement, and but for magnetic metals and some other magnets set the film's thinning and inner displacements and each slab's far face, which DFT holds as they are. r²SCAN+rVV10 in our DFT code (PAW, 480 eV, dipole correction) relaxed up to 6 Å on each side of the interface, and the same atoms of each slab alone, for up to three pairs of endings. The values are those of the pair with the highest work of separation less the cost of its two cuts, which is the potential's less what the bare slabs gain in DFT. Band edges are those of the unstrained bulk crystals in HSE06, plus any spin–orbit shift from r²SCAN in VASP, lined up by the atoms' potentials in each slab's middle, and followed to the interface along any field there.", "check_against_measurements": {"summary": "The barriers were compared with published measurements on 249 pairs, whatever face was measured and with a pair's two barriers related by its measured gap, and were 0.45 eV off for electrons and 0.53 for holes (root mean square), with the largest misses on wide gaps. Their differences between two substrates under one metal beat predicting none, though for electrons only narrowly without the gaps of over 5 eV, but those between two metals on one substrate didn't: they were 0.44 eV off against 0.38, though 70% of those measured at 0.2 eV or more had the right sign. The works were compared with those of 62 pairs, mostly from liquid drops on ceramics or glass and then raised by 28% (the median by which the solid metals' calculated surface energies exceed their liquids' measured surface tensions), and were 0.76 J/m² too high on average, most of all on nitrides, SiC and diamond, and their differences were worse than predicting none (1.04 against 0.54 J/m²). The dipole is unchecked. Where two metals' barriers were calculated to differ by 0.65 eV or more, the measured difference was typically a third of that, so a ranking of metals is the calculation's, and may not hold in real contacts. The 25 electron barriers that were calculated at 0.6 eV or less, with 1.5 eV or more for holes, were 0.5 eV too low on average. About a fifth of the library was added after this comparison: most of its magnets, ordered alloys and semimetals, every crystal of over 24 atoms, and those with Pr, Nd or a noble gas. Eleven electron barriers with those metals, seven of them Cr's, were then 0.77 eV off, or 0.43 without Cr on BN, which was 2.2 eV too low. Three more were stopped unfinished.", "properties": {"electron barrier": {"bar": "missed, with an error in a change of substrate of 0.63 eV, against a bar of 0.40 and 1.31 for predicting no change", "least_change_taken_as_resolved": "0.65 eV"}, "hole barrier": {"bar": "missed, with an error in a change of substrate of 0.80 eV, against a bar of 0.40 and 1.71 for predicting no change", "least_change_taken_as_resolved": "0.8 eV"}}, "failed": {"a barrier's change between two metals on one substrate": "an error of 0.44 eV, against a bar of 0.40 and 0.38 for predicting no change", "work of separation": "an error in a change of 1.04 J/m², against a bar of 0.45 and 0.54 for predicting no change"}}, "known_limit": "Against measurements of liquid metals on crystals with a gap, this method's works of separation did worse than predicting no change. They are those of ideal, clean faces, and can be many times the measured ones, above all on diamond, SiC and nitrides.", "warnings": ["Nothing tests how far the two crystals would react in time, or whether this interface could be grown. Other faces, endings or oxygen contents can give very different values."], "substrate": {"formula": "MgBe2N2", "space_group": "P-3m1", "lattice_lengths_A": [2.937, 2.937, 5.053], "face": "(0001)", "cells_in_the_ending": 1, "outer_planes_before_relaxing": "Be, N at 0.5 Å, Mg at 1.9 Å", "on_the_relaxed_bare_face": "each element's outermost atom lies at a depth of 0.0 Å for Be, 0.3 Å for N and 1.8 Å for Mg", "hse06_gap_eV": 5.43, "r2scan_rvv10_gap_without_spin_orbit_coupling_eV": 4.77, "spin_orbit_coupling_included": false, "bare_ionisation_energy_eV": 5.26, "bare_electron_affinity_eV": -0.17}, "film": {"formula": "V3B4", "space_group": "Immm", "lattice_lengths_A": [2.967, 3.022, 13.148], "face": "(001)", "cells_in_the_ending": 1, "outer_planes_before_relaxing": "V, B at 0.7 Å, B at 1.6 Å, V at 2.5 Å", "on_the_relaxed_bare_face": "each element's outermost atom lies at a depth of 0.0 Å for V and 0.6 Å for B", "note": "The lattice lengths are the unstrained crystal's, and the bare levels the strained film's.", "bare_work_function_eV": 4.07}, "fit": "5 cells of V₃B₄(001) on 6 of MgBe₂N₂(0001), with [100] along [11-20], in 44.8 Å² and 190 atoms; the film is strained by +1.0% and −1.0% in the plane and +0.1% along its normal", "values": {"electron_barrier_eV": 3.13, "hole_barrier_eV": 2.29, "work_of_separation_J_per_m2": 1.86, "shortest_distance_across_A": 2.14, "interface_dipole_eV": 1.11}, "standard_errors": {}, "definitions": {"electron_barrier_eV": "The substrate's conduction edge less the Fermi level.", "hole_barrier_eV": "The Fermi level less the substrate's valence edge.", "work_of_separation_J_per_m2": "The energy to part the interface into two relaxed slabs, with the film still strained.", "shortest_distance_across_A": "The shortest distance between an atom of the substrate and one of the film.", "interface_dipole_eV": "How far joining raises the film's levels against the substrate's, from where a common vacuum level puts them."}, "search": ["the learned potential PET-MAD, with D3's dispersion, relaxed 32 placings, and has a work of separation of 2.28 J/m² for this one", "MgBe₂N₂ ends, before relaxing and in one cell of its face, in Be, N at 0.5 Å, Mg at 1.9 Å", "V₃B₄ ends, before relaxing and in one cell of its face, in V, B at 0.7 Å, B at 1.6 Å, V at 2.5 Å"], "other_endings": [], "bonding": "shortest distance across 2.14 Å (V–Be, the film's atom first); contacts within 1.17 times their covalent radii and 0.7 Å of both atoms' shortest: V–Be 33.5 per nm² at 2.14–2.80 Å, V–N 15.6 per nm² at 2.19–2.60 Å", "structure": {"cell_A": [[2.937, 0.0, 0.0], [0.0, 15.262, 0.0], [0.0, 0.0, 46.08]], "symbols": "Be N Mg N Be Be N Mg N Be Be N Mg N Be Be N Mg N Be Be N Mg N Be Be N Mg N Be Be N Mg N Be Be N Mg N Be Be N Mg N Be Be N Mg N Be Be N Mg N Be Be N Mg N Be Be N Mg N Be Be N Mg N Be Be N Mg N Be Be N Mg N Be Be N Mg N Be Be N Mg N Be Be N Mg N Be Be N Mg N Be Be N Mg N Be Be N Mg N Be Be N Mg N Be Be N Mg N Be V B B V B B V V B B V B B V V B B V B B V V B B V B B V V B B V B B V V B B V B B V V B B V B B V V B B V B B V V B B V B B V V B B V B B V", "substrate_atoms": 120, "positions_from_the_learned_potential_A": [[1.47, 0.85, 7.09], [0.0, 1.7, 7.43], [0.01, 0.0, 8.88], [1.47, 0.85, 10.28], [0.0, 1.7, 10.75], [1.47, 0.85, 12.05], [-0.0, 1.7, 12.52], [0.0, 0.0, 13.92], [1.47, 0.85, 15.32], [-0.0, 1.7, 15.8], [1.47, 0.85, 17.1], [-0.0, 1.7, 17.58], [0.0, 0.0, 18.97], [1.47, 0.85, 20.37], [-0.0, 1.7, 20.85], [1.47, 0.83, 22.08], [0.0, 1.67, 22.54], [0.0, 0.09, 23.96], [1.47, 1.02, 25.37], [0.0, 1.88, 25.72], [0.0, 3.39, 7.09], [1.47, 4.24, 7.43], [1.47, 2.55, 8.88], [0.0, 3.39, 10.28], [1.47, 4.24, 10.75], [-0.0, 3.39, 12.05], [1.47, 4.24, 12.52], [1.47, 2.54, 13.92], [-0.0, 3.39, 15.32], [1.47, 4.24, 15.8], [-0.0, 3.39, 17.1], [1.47, 4.24, 17.58], [1.47, 2.54, 18.97], [-0.0, 3.39, 20.37], [1.47, 4.24, 20.85], [0.0, 3.42, 22.08], [1.47, 4.25, 22.54], [1.47, 2.54, 23.81], [0.0, 3.35, 25.04], [1.47, 3.95, 25.6], [1.47, 5.94, 7.09], [0.0, 6.78, 7.43], [0.01, 5.09, 8.88], [1.47, 5.94, 10.28], [0.0, 6.78, 10.75], [1.47, 5.94, 12.05], [-0.0, 6.78, 12.52], [-0.0, 5.09, 13.92], [1.47, 5.94, 15.32], [-0.0, 6.78, 15.8], [1.47, 5.94, 17.1], [-0.0, 6.78, 17.58], [-0.0, 5.09, 18.97], [1.47, 5.94, 20.37], [-0.0, 6.78, 20.85], [1.47, 5.95, 22.14], [2.94, 6.77, 22.68], [0.0, 5.04, 23.94], [1.47, 5.66, 25.58], [0.01, 6.21, 26.22], [0.0, 8.48, 7.09], [1.47, 9.33, 7.43], [1.47, 7.63, 8.88], [0.0, 8.48, 10.28], [1.47, 9.33, 10.75], [-0.0, 8.48, 12.05], [1.47, 9.33, 12.52], [1.47, 7.63, 13.92], [-0.0, 8.48, 15.32], [1.47, 9.33, 15.8], [-0.0, 8.48, 17.1], [1.47, 9.33, 17.58], [1.47, 7.63, 18.97], [-0.0, 8.48, 20.37], [1.47, 9.33, 20.85], [0.0, 8.47, 22.22], [1.47, 9.33, 22.69], [1.47, 7.54, 24.21], [0.0, 8.43, 25.59], [1.47, 9.39, 25.88], [1.47, 11.02, 7.09], [0.0, 11.87, 7.43], [0.01, 10.18, 8.88], [1.47, 11.02, 10.28], [0.0, 11.87, 10.75], [1.47, 11.02, 12.05], [-0.0, 11.87, 12.52], [-0.0, 10.17, 13.92], [1.47, 11.02, 15.32], [-0.0, 11.87, 15.8], [1.47, 11.02, 17.1], [-0.0, 11.87, 17.58], [-0.0, 10.17, 18.97], [1.47, 11.02, 20.37], [-0.0, 11.87, 20.85], [1.47, 11.02, 22.19], [0.0, 11.88, 22.69], [0.0, 10.2, 24.07], [1.47, 11.07, 25.58], [0.01, 11.98, 26.14], [0.0, 13.57, 7.09], [1.47, 14.41, 7.43], [1.47, 12.72, 8.88], [0.0, 13.57, 10.28], [1.47, 14.42, 10.75], [-0.0, 13.57, 12.05], [1.47, 14.41, 12.52], [1.47, 12.72, 13.92], [-0.0, 13.57, 15.32], [1.47, 14.41, 15.8], [-0.0, 13.57, 17.1], [1.47, 14.41, 17.58], [1.47, 12.72, 18.97], [-0.0, 13.57, 20.37], [1.47, 14.41, 20.85], [0.0, 13.55, 22.18], [1.47, 14.41, 22.66], [1.47, 12.74, 24.13], [0.0, 13.73, 25.67], [1.47, 14.74, 25.81], [0.01, 6.23, 38.99], [1.48, 7.75, 38.49], [0.01, 7.76, 37.51], [1.48, 6.23, 36.61], [0.01, 7.76, 35.78], [1.48, 7.76, 34.85], [0.01, 6.23, 34.19], [1.48, 4.7, 32.54], [0.01, 6.24, 31.88], [1.48, 6.24, 30.94], [0.01, 7.78, 30.11], [1.48, 6.32, 29.2], [0.01, 6.34, 28.27], [1.48, 7.9, 27.56], [0.01, 3.18, 38.99], [1.48, 4.7, 38.49], [0.01, 4.7, 37.51], [1.48, 3.18, 36.61], [0.01, 4.7, 35.78], [1.48, 4.7, 34.85], [0.01, 3.18, 34.19], [1.48, 1.65, 32.54], [0.01, 3.18, 31.86], [1.48, 3.17, 30.92], [0.01, 4.72, 30.07], [1.48, 3.16, 29.16], [0.01, 3.16, 28.23], [1.48, 4.81, 27.74], [0.01, 0.12, 38.99], [1.48, 1.65, 38.49], [0.01, 1.65, 37.51], [1.48, 0.13, 36.61], [0.01, 1.65, 35.78], [1.48, 1.65, 34.85], [0.01, 0.13, 34.19], [1.48, 13.86, 32.54], [0.01, 0.13, 31.89], [1.48, 0.12, 30.95], [0.01, 1.63, 30.06], [1.48, 0.06, 29.22], [0.01, 0.05, 28.32], [1.48, 1.54, 27.64], [0.01, 12.33, 38.99], [1.48, 13.86, 38.49], [0.01, 13.86, 37.51], [1.48, 12.33, 36.61], [0.01, 13.86, 35.78], [1.48, 13.86, 34.85], [0.01, 12.34, 34.19], [1.48, 10.81, 32.54], [0.01, 12.33, 31.91], [1.48, 12.33, 30.98], [0.01, 13.84, 30.14], [1.48, 12.33, 29.26], [0.01, 12.28, 28.34], [1.48, 13.75, 27.7], [0.01, 9.28, 38.99], [1.48, 10.8, 38.49], [0.01, 10.81, 37.51], [1.48, 9.28, 36.61], [0.01, 10.81, 35.78], [1.48, 10.81, 34.85], [0.01, 9.28, 34.19], [1.48, 7.76, 32.54], [0.01, 9.28, 31.9], [1.48, 9.28, 30.97], [0.01, 10.8, 30.13], [1.48, 9.28, 29.25], [0.01, 9.32, 28.36], [1.48, 10.82, 27.74]], "relaxed_positions_A": [[1.47, 0.85, 7.09], [0.0, 1.7, 7.43], [0.01, 0.0, 8.88], [1.47, 0.85, 10.28], [0.0, 1.7, 10.75], [1.47, 0.85, 12.05], [0.0, 1.7, 12.52], [0.0, 0.0, 13.92], [1.47, 0.85, 15.32], [0.0, 1.7, 15.8], [1.47, 0.85, 17.1], [0.0, 1.7, 17.58], [0.0, 0.0, 18.97], [1.47, 0.85, 20.37], [0.0, 1.7, 20.85], [1.47, 0.84, 22.1], [0.0, 1.68, 22.55], [0.0, 0.07, 23.99], [1.47, 1.02, 25.38], [0.0, 1.88, 25.73], [0.0, 3.39, 7.09], [1.47, 4.24, 7.43], [1.47, 2.55, 8.88], [0.0, 3.39, 10.28], [1.47, 4.24, 10.75], [0.0, 3.39, 12.05], [1.47, 4.24, 12.52], [1.47, 2.54, 13.92], [0.0, 3.39, 15.32], [1.47, 4.24, 15.8], [0.0, 3.39, 17.1], [1.47, 4.24, 17.58], [1.47, 2.54, 18.97], [0.0, 3.39, 20.37], [1.47, 4.24, 20.85], [0.0, 3.41, 22.09], [1.47, 4.25, 22.55], [1.47, 2.54, 23.85], [-0.0, 3.37, 25.07], [1.47, 4.0, 25.62], [1.47, 5.94, 7.09], [0.0, 6.78, 7.43], [0.01, 5.09, 8.88], [1.47, 5.94, 10.28], [0.0, 6.78, 10.75], [1.47, 5.94, 12.05], [0.0, 6.78, 12.52], [0.0, 5.09, 13.92], [1.47, 5.94, 15.32], [0.0, 6.78, 15.8], [1.47, 5.94, 17.1], [0.0, 6.78, 17.58], [0.0, 5.09, 18.97], [1.47, 5.94, 20.37], [0.0, 6.78, 20.85], [1.47, 5.94, 22.14], [2.94, 6.78, 22.66], [0.0, 5.05, 23.97], [1.47, 5.72, 25.56], [0.0, 6.45, 26.1], [0.0, 8.48, 7.09], [1.47, 9.33, 7.43], [1.47, 7.63, 8.88], [0.0, 8.48, 10.28], [1.47, 9.33, 10.75], [0.0, 8.48, 12.05], [1.47, 9.33, 12.52], [1.47, 7.63, 13.92], [0.0, 8.48, 15.32], [1.47, 9.33, 15.8], [0.0, 8.48, 17.1], [1.47, 9.33, 17.58], [1.47, 7.63, 18.97], [0.0, 8.48, 20.37], [1.47, 9.33, 20.85], [0.0, 8.47, 22.22], [1.47, 9.33, 22.68], [1.47, 7.55, 24.17], [0.0, 8.33, 25.6], [1.47, 9.31, 25.94], [1.47, 11.02, 7.09], [0.0, 11.87, 7.43], [0.01, 10.18, 8.88], [1.47, 11.02, 10.28], [0.0, 11.87, 10.75], [1.47, 11.02, 12.05], [0.0, 11.87, 12.52], [0.0, 10.17, 13.92], [1.47, 11.02, 15.32], [0.0, 11.87, 15.8], [1.47, 11.02, 17.1], [0.0, 11.87, 17.58], [0.0, 10.17, 18.97], [1.47, 11.02, 20.37], [0.0, 11.87, 20.85], [1.47, 11.03, 22.21], [0.0, 11.88, 22.69], [0.0, 10.19, 24.12], [1.47, 11.02, 25.6], [0.0, 11.98, 26.15], [0.0, 13.57, 7.09], [1.47, 14.41, 7.43], [1.47, 12.72, 8.88], [0.0, 13.57, 10.28], [1.47, 14.42, 10.75], [0.0, 13.57, 12.05], [1.47, 14.41, 12.52], [1.47, 12.72, 13.92], [0.0, 13.57, 15.32], [1.47, 14.41, 15.8], [0.0, 13.57, 17.1], [1.47, 14.41, 17.58], [1.47, 12.72, 18.97], [0.0, 13.57, 20.37], [1.47, 14.41, 20.85], [0.0, 13.55, 22.19], [1.47, 14.41, 22.65], [1.47, 12.75, 24.17], [0.0, 13.71, 25.64], [1.47, 14.75, 25.86], [0.01, 6.24, 39.06], [1.48, 7.76, 38.55], [0.01, 7.77, 37.58], [1.48, 6.24, 36.68], [0.01, 7.77, 35.85], [1.48, 7.77, 34.91], [0.01, 6.24, 34.25], [1.48, 4.72, 32.6], [0.01, 6.24, 31.94], [1.48, 6.25, 31.0], [0.01, 7.8, 30.18], [1.48, 6.31, 29.25], [0.01, 6.35, 28.32], [1.48, 7.9, 27.7], [0.01, 3.19, 39.06], [1.48, 4.71, 38.55], [0.01, 4.71, 37.58], [1.48, 3.19, 36.68], [0.01, 4.71, 35.85], [1.48, 4.72, 34.91], [0.01, 3.19, 34.25], [1.48, 1.66, 32.6], [0.01, 3.19, 31.91], [1.48, 3.18, 30.96], [0.01, 4.72, 30.14], [1.48, 3.19, 29.16], [0.01, 3.2, 28.22], [1.48, 4.87, 27.75], [0.01, 0.13, 39.06], [1.48, 1.66, 38.55], [0.01, 1.66, 37.58], [1.48, 0.14, 36.68], [0.01, 1.66, 35.85], [1.48, 1.66, 34.91], [0.01, 0.14, 34.25], [1.48, 13.87, 32.6], [0.01, 0.14, 31.94], [1.48, 0.13, 31.0], [0.01, 1.65, 30.1], [1.48, 0.08, 29.26], [0.01, 0.06, 28.34], [1.47, 1.52, 27.66], [0.01, 12.34, 39.06], [1.48, 13.87, 38.55], [0.01, 13.87, 37.58], [1.48, 12.35, 36.68], [0.01, 13.87, 35.85], [1.48, 13.87, 34.91], [0.01, 12.35, 34.25], [1.48, 10.82, 32.6], [0.01, 12.35, 31.96], [1.48, 12.34, 31.02], [0.01, 13.86, 30.19], [1.48, 12.32, 29.29], [0.01, 12.26, 28.35], [1.48, 13.74, 27.75], [0.01, 9.29, 39.06], [1.48, 10.81, 38.55], [0.01, 10.82, 37.58], [1.48, 9.29, 36.68], [0.01, 10.82, 35.85], [1.48, 10.82, 34.91], [0.01, 9.29, 34.25], [1.48, 7.77, 32.6], [0.01, 9.29, 31.97], [1.48, 9.29, 31.04], [0.01, 10.81, 30.19], [1.48, 9.3, 29.32], [0.01, 9.34, 28.41], [1.48, 10.8, 27.77]], "largest_force_eV_per_A": 0.079}, "run_times": ["structure search with the learned potential PET-MAD and D3 (190 atoms): 319 s on 16 vCPUs (AMD EPYC).", "r²SCAN+rVV10 potentials and edges of a bulk crystal in our DFT code (5 atoms): 4 s on 16 vCPUs (AMD EPYC).", "HSE06 band edges of a bulk crystal in our DFT code (5 atoms): 5 s on 16 vCPUs (AMD EPYC).", "r²SCAN+rVV10 relaxation of a slab in our DFT code, 3 runs (70 to 190 atoms): 48 to 410 s each on 16 vCPUs (AMD EPYC).", "r²SCAN+rVV10 single point of a slab in our DFT code, 3 runs (70 to 190 atoms): 21 to 340 s each on 16 vCPUs (AMD EPYC)."]}